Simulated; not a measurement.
{"material": "I4/mmm Ba₂ZrO₄(001) on P-4m2 HgCdTe₂(001) [zincblende (100)]", "family": "junctions of semiconductors and insulators", "design": {"substrate": "HgCdTe2", "film": "Ba2ZrO4", "fit": 1}, "method": "One abrupt interface between two stoichiometric slabs in vacuum, at 0 K, with the film strained to the substrate. Indices are on the axes of each space group's standard setting. Each crystal was relaxed beforehand in r²SCAN+rVV10 in VASP. The learned potential PET-MAD ranked its faces and endings, and with D3 chose the arrangement, and but for magnetic metals and some other magnets set the film's thinning and inner displacements and each slab's far face, which DFT holds as they are. r²SCAN+rVV10 in our DFT code (PAW, 480 eV, dipole correction) relaxed up to 6 Å on each side of the interface, and the same atoms of each slab alone, for up to three pairs of endings. The values are those of the pair with the highest work of separation less the cost of its two cuts, which is the potential's less what the bare slabs gain in DFT. Band edges are those of the unstrained bulk crystals in HSE06, plus any spin–orbit shift from r²SCAN in VASP, lined up by the atoms' potentials in each slab's middle, and followed to the interface along any field there.", "check_against_measurements": {"summary": "The valence offsets were compared with published measurements on 103 pairs, whatever face was measured, and the conduction offsets on 40, many of them derived from measured gaps. They were 0.91 and 0.93 eV off (root mean square). Half of the valence offsets were within 0.38 eV, but 19 missed by over 1 eV, and the worst by 3.9 eV. Sorted afterwards, those with a face that is said to be made neutral by a partly filled plane, or with a warning of a field, did no better than predicting no change, and those with a gap of over 6 eV were about 1.2 eV off. The work and the dipole are unchecked. About a fifth of the library was added after this comparison: most of its magnets, ordered alloys and semimetals, every crystal of over 24 atoms, and those with Pr, Nd or a noble gas.", "properties": {"valence offset": {"bar": "missed, with a mean error in a change of 0.92 eV, against a bar of 0.35 and 1.76 for predicting no change", "least_change_taken_as_resolved": "0.95 eV"}, "conduction offset": {"bar": "missed, with a mean error in a change of 0.70 eV, against a bar of 0.35 and 1.42 for predicting no change", "least_change_taken_as_resolved": "0.95 eV"}}}, "warnings": ["Spin–orbit coupling may close or invert HgCdTe₂'s gap, which these edges don't allow for, so they may be out by a few tenths of an eV.", "Under this face, HgCdTe₂'s ordered cell has planes with unlike shares of Hg and Cd, where a random alloy's are alike. So its bare levels and the values belong to this ordering and ending, and needn't be the alloy's.", "HgCdTe₂ is a small ordered cell, which stands for a crystal whose mixed atoms are usually disordered. Its gap and band edges may differ from a random one's by a few tenths of an eV.", "Nothing tests how far the two crystals would react in time, or whether this interface could be grown. Other faces, endings or oxygen contents can give very different values."], "caution": "Some of these results are doubtful; see the notes after them.", "substrate": {"formula": "HgCdTe2", "space_group": "P-4m2", "lattice_lengths_A": [4.609, 4.609, 6.555], "face": "(001)", "cells_in_the_ending": 2, "outer_planes_before_relaxing": "Hg, Te₂ at 1.6 Å", "on_the_relaxed_bare_face": "each element's outermost atom lies at a depth of 0.0 Å for Hg, 0.1 Å for Te and 1.8 Å for Cd", "hse06_gap_eV": 0.43, "r2scan_rvv10_gap_without_spin_orbit_coupling_eV": 0.29, "spin_orbit_coupling_included": true, "bare_ionisation_energy_eV": 5.07, "bare_electron_affinity_eV": 4.63}, "film": {"formula": "Ba2ZrO4", "space_group": "I4/mmm", "lattice_lengths_A": [4.182, 4.182, 13.431], "face": "(001)", "cells_in_the_ending": 1, "outer_planes_before_relaxing": "BaO, ZrO₂ at 2.1 Å", "on_the_relaxed_bare_face": "each element's outermost atom lies at a depth of 0.0 Å for O, 0.1 Å for Ba and 2.1 Å for Zr", "note": "The lattice lengths are the unstrained crystal's, and the bare levels the strained film's.", "hse06_gap_eV": 4.61, "r2scan_rvv10_gap_without_spin_orbit_coupling_eV": 3.61, "spin_orbit_coupling_included": true, "bare_ionisation_energy_eV": 4.67, "bare_electron_affinity_eV": 0.06}, "fit": "5 cells of Ba₂ZrO₄(001) on 4 of HgCdTe₂(001), with [120] along [010], in 85.0 Å² and 169 atoms; the film is strained by −1.4% and −1.4% in the plane and +1.2% along its normal", "values": {"valence_offset_eV": -1.01, "conduction_offset_eV": 3.17, "work_of_separation_J_per_m2": 0.41, "shortest_distance_across_A": 2.21, "interface_dipole_eV": -1.41, "alignment": "straddling (type I), with the lower conduction edge in HgCdTe₂ and the higher valence edge in HgCdTe₂"}, "standard_errors": {}, "definitions": {"valence_offset_eV": "The film's valence edge less the substrate's.", "conduction_offset_eV": "The film's conduction edge less the substrate's.", "work_of_separation_J_per_m2": "The energy to part the interface into two relaxed slabs, with the film still strained.", "shortest_distance_across_A": "The shortest distance between an atom of the substrate and one of the film.", "interface_dipole_eV": "How far joining raises the film's levels against the substrate's, from where a common vacuum level puts them."}, "search": ["the learned potential PET-MAD, with D3's dispersion, relaxed 32 placings, and has a work of separation of 0.46 J/m² for this one", "HgCdTe₂(001) is made neutral by a partly filled outer plane, and ends, before relaxing and in 2 cells of its face, in Hg, Te₂ at 1.6 Å", "Ba₂ZrO₄ ends, before relaxing and in one cell of its face, in BaO, ZrO₂ at 2.1 Å", "HgCdTe₂'s indices are on its ordered cell's axes, and its (001) is the (100) face of its parent zincblende"], "other_endings": [], "bonding": "shortest distance across 2.21 Å (O–Hg, the film's atom first); contacts within 1.17 times their covalent radii and 0.7 Å of both atoms' shortest: O–Hg 1.2 per nm² at 2.21 Å, Ba–Te 4.7 per nm² at 3.59–3.93 Å, Ba–Hg 1.2 per nm² at 3.64 Å", "structure": {"cell_A": [[0.0, 9.218, 0.0], [-9.218, 0.0, 0.0], [0.0, 0.0, 57.6]], "symbols": "Hg Te Te Cd Cd Te Te Hg Hg Te Te Cd Cd Te Te Hg Hg Te Te Cd Cd Te Te Hg Hg Te Te Cd Cd Te Te Hg Hg Te Te Cd Cd Te Te Hg Hg Te Te Cd Cd Te Te Hg Hg Te Te Cd Cd Te Te Hg Hg Te Te Cd Cd Te Te Hg O Ba Zr O O Ba O O Ba Zr O O Ba O O Ba Zr O O Ba O O Ba Zr O O Ba O O Ba Zr O O Ba O O Ba Zr O O Ba O O Ba Zr O O Ba O O Ba Zr O O Ba O O Ba Zr O O Ba O O Ba Zr O O Ba O O Ba Zr O O Ba O O Ba Zr O O Ba O O Ba Zr O O Ba O O Ba Zr O O Ba O O Ba Zr O O Ba O", "substrate_atoms": 64, "positions_from_the_learned_potential_A": [[-9.22, 0.0, 6.66], [-9.22, 6.58, 6.77], [-0.0, 2.63, 6.78], [-6.91, 2.3, 8.47], [-6.92, 6.9, 8.47], [-6.9, 4.6, 10.11], [-2.32, 4.6, 10.1], [0.0, 0.0, 11.75], [0.0, 4.61, 11.75], [-0.0, 6.91, 13.4], [0.0, 2.3, 13.4], [-6.91, 2.3, 15.03], [-6.91, 6.91, 15.03], [-6.91, 4.61, 16.66], [-2.3, 4.61, 16.66], [0.0, 0.0, 18.31], [0.0, 4.61, 18.31], [-0.0, 6.91, 19.95], [0.0, 2.3, 19.95], [-6.91, 2.3, 21.58], [-6.91, 6.91, 21.58], [-6.91, 4.61, 23.22], [-2.3, 4.61, 23.22], [0.0, 0.0, 24.86], [0.0, 4.61, 24.86], [-0.03, 6.9, 26.56], [-0.01, 2.32, 26.56], [-6.86, 2.18, 28.11], [-6.86, 6.95, 28.05], [-6.36, 4.61, 29.74], [-2.42, 4.61, 29.87], [-9.0, 4.57, 29.75], [-4.61, 4.61, 6.66], [-4.61, 1.98, 6.77], [-4.61, 7.24, 6.78], [-2.3, 6.91, 8.47], [-2.31, 2.3, 8.47], [-2.29, 9.21, 10.11], [-6.93, 9.21, 10.1], [-4.61, 4.61, 11.75], [-4.61, 0.0, 11.75], [-4.61, 2.3, 13.4], [-4.61, 6.91, 13.4], [-2.3, 6.91, 15.03], [-2.3, 2.3, 15.03], [-2.3, 0.0, 16.66], [-6.91, 0.0, 16.66], [-4.61, 4.61, 18.31], [-4.61, 0.0, 18.31], [-4.61, 2.3, 19.95], [-4.61, 6.91, 19.95], [-2.3, 6.91, 21.58], [-2.3, 2.3, 21.58], [-2.3, 0.0, 23.22], [-6.91, 0.0, 23.22], [-4.61, 4.61, 24.86], [-4.61, 0.0, 24.86], [-4.59, 2.29, 26.51], [-4.56, 6.93, 26.5], [-2.34, 7.0, 28.21], [-2.33, 2.27, 28.16], [-2.29, 0.04, 29.93], [-7.44, 9.17, 29.78], [-4.9, 9.2, 30.75], [-7.21, 3.69, 50.94], [-4.43, 2.78, 50.84], [-7.2, 3.7, 48.86], [-6.29, 1.85, 48.85], [-5.36, 4.61, 48.85], [-4.44, 2.77, 46.82], [-7.2, 3.7, 46.7], [-4.44, 2.77, 44.2], [-7.2, 3.7, 44.07], [-4.44, 2.77, 42.06], [-5.36, 4.62, 42.06], [-6.28, 1.85, 42.06], [-7.2, 3.69, 40.04], [-4.44, 2.77, 39.92], [-7.13, 3.63, 37.46], [-4.45, 2.77, 37.28], [-7.21, 3.68, 35.27], [-6.28, 1.84, 35.1], [-5.36, 4.6, 35.26], [-4.31, 2.89, 33.2], [-7.38, 3.78, 33.23], [-3.52, 5.54, 50.94], [-0.74, 4.62, 50.84], [-3.52, 5.54, 48.86], [-2.6, 3.69, 48.85], [-1.67, 6.46, 48.85], [-0.75, 4.62, 46.82], [-3.52, 5.54, 46.7], [-0.75, 4.62, 44.2], [-3.51, 5.54, 44.07], [-0.75, 4.62, 42.06], [-1.67, 6.46, 42.06], [-2.59, 3.69, 42.06], [-3.51, 5.54, 40.04], [-0.75, 4.62, 39.92], [-3.57, 5.55, 37.47], [-0.75, 4.61, 37.29], [-3.53, 5.55, 35.3], [-2.61, 3.7, 35.34], [-1.67, 6.45, 35.37], [-0.78, 4.63, 33.28], [-3.54, 5.53, 33.25], [-5.36, 0.01, 50.94], [-2.59, 8.31, 50.84], [-5.36, 0.01, 48.86], [-4.45, 7.38, 48.85], [-3.52, 0.93, 48.85], [-2.59, 8.3, 46.82], [-5.36, 0.01, 46.7], [-2.59, 8.3, 44.2], [-5.36, 0.01, 44.07], [-2.59, 8.3, 42.06], [-3.52, 0.93, 42.06], [-4.43, 7.38, 42.06], [-5.36, 0.01, 40.04], [-2.59, 8.3, 39.92], [-5.41, 0.05, 37.34], [-2.59, 8.32, 37.28], [-5.35, 0.02, 35.2], [-4.44, 7.39, 35.3], [-3.52, 0.93, 35.24], [-2.5, 8.22, 33.27], [-5.19, 9.16, 33.04], [-1.68, 1.85, 50.94], [-8.12, 0.93, 50.84], [-1.67, 1.85, 48.86], [-0.76, 0.0, 48.85], [-9.05, 2.77, 48.85], [-8.12, 0.93, 46.82], [-1.67, 1.86, 46.7], [-8.12, 0.93, 44.2], [-1.67, 1.85, 44.07], [-8.12, 0.93, 42.06], [-9.05, 2.77, 42.06], [-0.75, 0.0, 42.06], [-1.67, 1.85, 40.04], [-8.12, 0.93, 39.92], [-1.72, 1.81, 37.47], [-8.11, 0.92, 37.28], [-1.68, 1.85, 35.29], [-0.75, 0.0, 35.26], [-9.05, 2.76, 35.42], [-8.24, 0.98, 33.18], [-1.6, 1.95, 33.25], [-9.05, 7.38, 50.94], [-6.27, 6.46, 50.84], [-9.05, 7.38, 48.86], [-8.13, 5.53, 48.85], [-7.2, 8.3, 48.85], [-6.28, 6.46, 46.82], [-9.05, 7.39, 46.7], [-6.28, 6.46, 44.2], [-9.04, 7.38, 44.07], [-6.28, 6.46, 42.06], [-7.2, 8.3, 42.06], [-8.12, 5.53, 42.06], [-9.04, 7.38, 40.04], [-6.28, 6.46, 39.92], [-9.0, 7.46, 37.45], [-6.27, 6.47, 37.28], [-9.02, 7.38, 35.28], [-8.11, 5.54, 35.42], [-7.19, 8.3, 35.13], [-6.35, 6.38, 33.17], [-9.1, 7.25, 33.23]], "relaxed_positions_A": [[-9.22, 0.0, 6.66], [-9.22, 6.58, 6.77], [-0.0, 2.63, 6.78], [-6.91, 2.3, 8.47], [-6.92, 6.9, 8.47], [-6.9, 4.6, 10.11], [-2.32, 4.6, 10.1], [0.0, 0.0, 11.75], [0.0, 4.61, 11.75], [0.0, 6.91, 13.4], [0.0, 2.3, 13.4], [-6.91, 2.3, 15.03], [-6.91, 6.91, 15.03], [-6.91, 4.61, 16.66], [-2.3, 4.61, 16.66], [0.0, 0.0, 18.31], [0.0, 4.61, 18.31], [0.0, 6.91, 19.95], [0.0, 2.3, 19.95], [-6.91, 2.3, 21.58], [-6.91, 6.91, 21.58], [-6.91, 4.61, 23.22], [-2.3, 4.61, 23.22], [0.0, 0.0, 24.86], [0.0, 4.61, 24.86], [-0.06, 6.9, 26.52], [-0.02, 2.32, 26.52], [-6.87, 2.23, 28.12], [-6.9, 6.97, 28.08], [-6.44, 4.63, 29.73], [-2.54, 4.61, 29.83], [-9.09, 4.6, 29.78], [-4.61, 4.61, 6.66], [-4.61, 1.98, 6.77], [-4.61, 7.24, 6.78], [-2.3, 6.91, 8.47], [-2.31, 2.3, 8.47], [-2.29, 9.21, 10.11], [-6.93, 9.21, 10.1], [-4.61, 4.61, 11.75], [-4.61, 0.0, 11.75], [-4.61, 2.3, 13.4], [-4.61, 6.91, 13.4], [-2.3, 6.91, 15.03], [-2.3, 2.3, 15.03], [-2.3, 0.0, 16.66], [-6.91, 0.0, 16.66], [-4.61, 4.61, 18.31], [-4.61, 0.0, 18.31], [-4.61, 2.3, 19.95], [-4.61, 6.91, 19.95], [-2.3, 6.91, 21.58], [-2.3, 2.3, 21.58], [-2.3, 0.0, 23.22], [-6.91, 0.0, 23.22], [-4.61, 4.61, 24.86], [-4.61, 0.0, 24.86], [-4.61, 2.29, 26.47], [-4.61, 6.93, 26.46], [-2.38, 7.0, 28.19], [-2.35, 2.28, 28.15], [-2.29, 0.03, 29.88], [-7.41, 9.21, 29.74], [-4.88, 9.21, 30.85], [-7.18, 3.68, 50.98], [-4.4, 2.77, 50.88], [-7.17, 3.69, 48.89], [-6.26, 1.84, 48.89], [-5.33, 4.6, 48.89], [-4.41, 2.76, 46.86], [-7.18, 3.69, 46.73], [-4.41, 2.76, 44.23], [-7.17, 3.68, 44.11], [-4.41, 2.76, 42.1], [-5.33, 4.61, 42.1], [-6.25, 1.84, 42.1], [-7.17, 3.68, 40.08], [-4.41, 2.76, 39.96], [-7.11, 3.63, 37.46], [-4.41, 2.78, 37.33], [-7.17, 3.67, 35.29], [-6.24, 1.83, 35.14], [-5.33, 4.59, 35.28], [-4.3, 2.85, 33.26], [-7.31, 3.73, 33.24], [-3.49, 5.53, 50.98], [-0.71, 4.61, 50.88], [-3.49, 5.53, 48.89], [-2.57, 3.68, 48.89], [-1.64, 6.45, 48.89], [-0.72, 4.61, 46.86], [-3.49, 5.53, 46.73], [-0.72, 4.61, 44.23], [-3.48, 5.53, 44.11], [-0.72, 4.61, 42.1], [-1.64, 6.45, 42.1], [-2.56, 3.68, 42.1], [-3.48, 5.53, 40.08], [-0.72, 4.61, 39.96], [-3.54, 5.54, 37.47], [-0.71, 4.6, 37.33], [-3.49, 5.54, 35.32], [-2.57, 3.69, 35.36], [-1.63, 6.45, 35.38], [-0.73, 4.61, 33.32], [-3.48, 5.52, 33.26], [-5.33, -0.0, 50.98], [-2.56, 8.3, 50.88], [-5.33, -0.0, 48.89], [-4.42, 7.37, 48.89], [-3.49, 0.92, 48.89], [-2.56, 8.29, 46.86], [-5.33, 0.0, 46.73], [-2.56, 8.29, 44.23], [-5.33, -0.0, 44.11], [-2.56, 8.29, 42.1], [-3.49, 0.92, 42.1], [-4.4, 7.37, 42.1], [-5.33, -0.0, 40.08], [-2.56, 8.29, 39.96], [-5.36, 0.03, 37.37], [-2.54, 8.3, 37.33], [-5.32, 0.0, 35.3], [-4.41, 7.39, 35.29], [-3.49, 0.92, 35.24], [-2.48, 8.22, 33.31], [-5.2, 9.17, 33.04], [-1.65, 1.84, 50.98], [-8.09, 0.92, 50.88], [-1.64, 1.84, 48.89], [-0.73, -0.01, 48.89], [-9.02, 2.76, 48.89], [-8.09, 0.92, 46.86], [-1.64, 1.84, 46.73], [-8.09, 0.92, 44.23], [-1.64, 1.84, 44.11], [-8.09, 0.92, 42.1], [-9.02, 2.76, 42.1], [-0.72, -0.01, 42.1], [-1.64, 1.84, 40.08], [-8.09, 0.92, 39.96], [-1.67, 1.79, 37.47], [-8.1, 0.92, 37.33], [-1.64, 1.84, 35.31], [-0.71, -0.01, 35.27], [-9.02, 2.76, 35.4], [-8.18, 0.98, 33.23], [-1.59, 1.94, 33.25], [-9.02, 7.37, 50.98], [-6.24, 6.45, 50.88], [-9.02, 7.37, 48.89], [-8.1, 5.52, 48.89], [-7.17, 8.29, 48.89], [-6.25, 6.45, 46.86], [-9.02, 7.38, 46.73], [-6.25, 6.45, 44.23], [-9.01, 7.37, 44.11], [-6.25, 6.45, 42.1], [-7.17, 8.29, 42.1], [-8.09, 5.52, 42.1], [-9.01, 7.37, 40.08], [-6.25, 6.45, 39.96], [-8.97, 7.43, 37.46], [-6.25, 6.43, 37.33], [-8.99, 7.37, 35.3], [-8.07, 5.53, 35.39], [-7.15, 8.31, 35.16], [-6.3, 6.38, 33.24], [-9.06, 7.26, 33.24]], "largest_force_eV_per_A": 0.051}, "notes_on_the_results": {"known_limit": "Our DFT code often warns that a k-mesh, which is shifted off Γ, lacks the crystal's symmetry. For 107 bulk crystals with that warning, the HSE06 gaps were within 0.1 eV of VASP's. Its effect on the slabs is untested. ", "warnings": ["HgCdTe₂'s bare levels, and so the dipole, are those of its partly filled plane, and may be far from a real surface's. So may the line-up, where the crystals hardly bond.", "The joined cell has rearranged, moving an atom of Hg in HgCdTe₂ by 1.6 Å, and another search could end elsewhere.", "Alone, the slab of HgCdTe₂ has rearranged, moving an atom of Hg by 1.5 Å, much as in the joined cell. Its bare levels are that slab's, and the work is measured against it."]}, "run_times": ["structure search with the learned potential PET-MAD and D3 (169 atoms): 517 s on 16 vCPUs (AMD EPYC).", "r²SCAN+rVV10 potentials and edges of a bulk crystal in our DFT code, 2 runs (4 to 7 atoms): 4 to 8 s each on 16 vCPUs (AMD EPYC).", "HSE06 band edges of a bulk crystal in our DFT code, 2 runs (4 to 7 atoms): 8 to 9 s each on 16 vCPUs (AMD EPYC).", "r²SCAN+rVV10 relaxation of a slab in our DFT code, 3 runs (64 to 169 atoms): 49 to 1,170 s each on 16 vCPUs (AMD EPYC).", "r²SCAN+rVV10 single point of a slab in our DFT code, 3 runs (64 to 169 atoms): 81 to 221 s each on 16 vCPUs (AMD EPYC, Intel Xeon)."]}